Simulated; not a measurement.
{"series": "Adsorption of NHx on hydroxylated monoclinic ZrO₂(-111), with 4.5 bridging OH per nm²", "what_changes": "the number of H", "about": "These values are gathered from the members' own records, and the series may have further members that aren't given here. A pair of members is compared in the methods that have both. The methods disagree on it if two put it in opposite orders, each by more than any stated margin, and it's otherwise too close to tell if one is within that margin. Signs are counted likewise. A percentage is null where the mean size is within the margin. Agreement between methods doesn't show that they're right.", "quantities": [{"quantity": "adsorption energy, in eV", "methods_and_checks": ["Plane-wave PAW DFT, with one adsorbate in a periodic slab's cell. A learned potential proposed the poses, r²SCAN+rVV10 relaxed the best, and the other functionals took its lowest structure, which they relaxed again on metals and left as it was elsewhere, so another form may be lower in them. Each value is for the lowest structure found in which the adsorbate stays whole, counted from the clean slab and the free adsorbate, and is negative for binding. A member that reacted in every start, or in effect in its lowest structure, is missing. Reactions weren't searched for and no barrier was calculated, so a member with no remark on a lower product may be only metastable too. Members can also differ in their cell, as each one's coverage shows, and unlike surfaces in their slab's thickness and in how fully they're ended."], "members": [{"member": "N", "note": "0.8 per nm²; N bonded to the surface's Zr at 2.21 Å; its class is unchecked against measurements", "r²SCAN+rVV10": -1.58, "rev-vdW-DF2": -1.86, "RPBE-D3": -1.53, "HSE06-D3": -1.62, "ωB97M-V": -1.42}, {"member": "NH", "note": "0.8 per nm²; N bonded to the surface's Zr at 2.23 Å; its class is unchecked against measurements", "r²SCAN+rVV10": -2.11, "rev-vdW-DF2": -2.3, "RPBE-D3": -1.94, "HSE06-D3": -2.18, "ωB97M-V": -2.17}, {"member": "NH2", "note": "0.8 per nm²; N bonded to the surface's Zr at 2.35 Å, hydrogen-bonded; its class is unchecked against measurements", "r²SCAN+rVV10": -1.07, "rev-vdW-DF2": -1.07, "RPBE-D3": -0.94, "HSE06-D3": -1.0, "ωB97M-V": -0.99}, {"member": "NH3", "note": "0.8 per nm²; N bonded to the surface's Zr at 2.40 Å, hydrogen-bonded, with 1 Zr–O bond of the slab opened; its class is unchecked against measurements", "r²SCAN+rVV10": -1.26, "rev-vdW-DF2": -1.18, "RPBE-D3": -1.2, "HSE06-D3": -1.32, "ωB97M-V": -1.26}], "agreement": {"margin": 0.05, "all methods": {"on_each_member's_sign": {"agree": 4, "disagree": 0}, "on_each_pair's_order": {"agree": 6, "disagree": 0}}, "rev-vdW-DF2 against r²SCAN+rVV10": {"on_each_member's_sign": {"agree": 4, "disagree": 0}, "on_each_pair's_order": {"agree": 6, "disagree": 0}, "mean_difference": -0.0975, "mean_absolute_difference_as_percent_of_the_mean_size": 9.1, "mean_absolute_difference_in_changes_between_members_as_percent_of_their_mean_size": 36.9}, "RPBE-D3 against r²SCAN+rVV10": {"on_each_member's_sign": {"agree": 4, "disagree": 0}, "on_each_pair's_order": {"agree": 6, "disagree": 0}, "mean_difference": 0.103, "mean_absolute_difference_as_percent_of_the_mean_size": 6.8, "mean_absolute_difference_in_changes_between_members_as_percent_of_their_mean_size": 12.5}, "HSE06-D3 against r²SCAN+rVV10": {"on_each_member's_sign": {"agree": 4, "disagree": 0}, "on_each_pair's_order": {"agree": 6, "disagree": 0}, "mean_difference": -0.025, "mean_absolute_difference_as_percent_of_the_mean_size": 4.0, "mean_absolute_difference_in_changes_between_members_as_percent_of_their_mean_size": 12.8}, "ωB97M-V against r²SCAN+rVV10": {"on_each_member's_sign": {"agree": 4, "disagree": 0}, "on_each_pair's_order": {"agree": 6, "disagree": 0}, "mean_difference": 0.045, "mean_absolute_difference_as_percent_of_the_mean_size": 5.0, "mean_absolute_difference_in_changes_between_members_as_percent_of_their_mean_size": 21.5}}}]}